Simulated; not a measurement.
{"material": "F-43m GaN(110) on R-3c LaAlO₃(10-14)", "family": "junctions of semiconductors and insulators", "design": {"substrate": "LaAlO3", "film": "GaN F-43m", "fit": 1}, "method": "One abrupt interface between two stoichiometric slabs in vacuum, at 0 K, with the film strained to the substrate. Indices are on the axes of each space group's standard setting. Each crystal was relaxed beforehand in r²SCAN+rVV10 in VASP. The learned potential PET-MAD ranked its faces and endings, and with D3 chose the arrangement, and but for magnetic metals and some other magnets set the film's thinning and inner displacements and each slab's far face, which DFT holds as they are. r²SCAN+rVV10 in our DFT code (PAW, 480 eV, dipole correction) relaxed up to 6 Å on each side of the interface, and the same atoms of each slab alone, for up to three pairs of endings. The values are those of the pair with the highest work of separation less the cost of its two cuts, which is the potential's less what the bare slabs gain in DFT. Band edges are those of the unstrained bulk crystals in HSE06, plus any spin–orbit shift from r²SCAN in VASP, lined up by the atoms' potentials in each slab's middle, and followed to the interface along any field there.", "check_against_measurements": {"summary": "The valence offsets were compared with published measurements on 103 pairs, whatever face was measured, and the conduction offsets on 40, many of them derived from measured gaps. They were 0.91 and 0.93 eV off (root mean square). Half of the valence offsets were within 0.38 eV, but 19 missed by over 1 eV, and the worst by 3.9 eV. Sorted afterwards, those with a face that is said to be made neutral by a partly filled plane, or with a warning of a field, did no better than predicting no change, and those with a gap of over 6 eV were about 1.2 eV off. The work and the dipole are unchecked. About a fifth of the library was added after this comparison: most of its magnets, ordered alloys and semimetals, every crystal of over 24 atoms, and those with Pr, Nd or a noble gas.", "properties": {"valence offset": {"bar": "missed, with a mean error in a change of 0.92 eV, against a bar of 0.35 and 1.76 for predicting no change", "least_change_taken_as_resolved": "0.95 eV"}, "conduction offset": {"bar": "missed, with a mean error in a change of 0.70 eV, against a bar of 0.35 and 1.42 for predicting no change", "least_change_taken_as_resolved": "0.95 eV"}}}, "known_limit": "Our DFT code often warns that a k-mesh, which is shifted off Γ, lacks the crystal's symmetry. For 107 bulk crystals with that warning, the HSE06 gaps were within 0.1 eV of VASP's. Its effect on the slabs is untested.", "warnings": ["Nothing tests how far the two crystals would react in time, or whether this interface could be grown. Other faces, endings or oxygen contents can give very different values."], "caution": "Some of these results are doubtful; see the notes after them.", "substrate": {"formula": "LaAlO3", "space_group": "R-3c", "lattice_lengths_A": [5.35, 5.35, 13.066], "face": "(10-14)", "cells_in_the_ending": 1, "outer_planes_before_relaxing": "O₂, La₂Al₂O₂ at 1.3 Å, O₄ at 2.6 Å (the cut goes through a plane of O₄, and leaves it partly filled, with O₂)", "on_the_relaxed_bare_face": "each element's outermost atom lies at a depth of 0.0 Å for O, 0.9 Å for La and 1.1 Å for Al", "hse06_gap_eV": 5.24, "r2scan_rvv10_gap_without_spin_orbit_coupling_eV": 4.34, "spin_orbit_coupling_included": true, "bare_ionisation_energy_eV": 7.55, "bare_electron_affinity_eV": 2.3}, "film": {"formula": "GaN", "space_group": "F-43m", "lattice_lengths_A": [4.497, 4.497, 4.497], "face": "(110)", "cells_in_the_ending": 1, "outer_planes_before_relaxing": "GaN, GaN at 1.6 Å", "on_the_relaxed_bare_face": "each element's outermost atom lies at a depth of 0.0 Å for N and 0.2 Å for Ga", "note": "The lattice lengths are the unstrained crystal's, and the bare levels the strained film's.", "hse06_gap_eV": 3.0, "r2scan_rvv10_gap_without_spin_orbit_coupling_eV": 2.14, "spin_orbit_coupling_included": true, "bare_ionisation_energy_eV": 6.63, "bare_electron_affinity_eV": 3.63}, "fit": "3 cells of GaN(110) on 1 of LaAlO₃(10-14), with [1-1-2] along [1-210], in 40.4 Å² and 142 atoms; the film is strained by −2.9% and −2.9% in the plane and +1.8% along its normal", "values": {"valence_offset_eV": 1.8, "conduction_offset_eV": -0.44, "work_of_separation_J_per_m2": 2.26, "shortest_distance_across_A": 1.86, "interface_dipole_eV": 0.88, "alignment": "straddling (type I), with the lower conduction edge in GaN and the higher valence edge in GaN"}, "standard_errors": {}, "definitions": {"valence_offset_eV": "The film's valence edge less the substrate's.", "conduction_offset_eV": "The film's conduction edge less the substrate's.", "work_of_separation_J_per_m2": "The energy to part the interface into two relaxed slabs, with the film still strained.", "shortest_distance_across_A": "The shortest distance between an atom of the substrate and one of the film.", "interface_dipole_eV": "How far joining raises the film's levels against the substrate's, from where a common vacuum level puts them."}, "search": ["the learned potential PET-MAD, with D3's dispersion, relaxed 64 placings of 3 pairs of endings, and has a work of separation of 2.34 J/m² for this one", "LaAlO₃ ends, before relaxing and in one cell of its face, in O₂, La₂Al₂O₂ at 1.3 Å, O₄ at 2.6 Å (the cut goes through a plane of O₄, and leaves it partly filled, with O₂)", "GaN ends, before relaxing and in one cell of its face, in GaN, GaN at 1.6 Å"], "other_endings": ["in the same DFT with LaAlO₃ ending in O₂, La₂Al₂O₂ at 1.4 Å, O₄ at 2.7 Å (the cut goes through a plane of O₄, and leaves it partly filled, with O₂), which ranks 0.07 J/m² behind: valence offset +1.83 eV, conduction offset −0.41 eV, dipole +0.80 eV and work of separation 2.30 J/m², with a bare ionisation energy of 7.66 eV for LaAlO₃ and Ga–O nearest across (its joined cell's furthest atom, of O, moved 0.62 Å)", "in the same DFT with LaAlO₃ ending in O₂, La₂Al₂O₂ at 1.4 Å, O₄ at 2.7 Å (the cut goes through a plane of O₄, and leaves it partly filled, with O₂), which ranks 0.16 J/m² behind: valence offset +1.81 eV, conduction offset −0.43 eV, dipole +0.87 eV and work of separation 2.26 J/m², with a bare ionisation energy of 7.56 eV for LaAlO₃ and Ga–O nearest across (its joined cell's furthest atom, of O, moved 2.51 Å; less sure, for a rearranged joined cell and a rearranged bare slab)"], "bonding": "shortest distance across 1.86 Å (Ga–O, the film's atom first); contacts within 1.17 times their covalent radii and 0.7 Å of both atoms' shortest: Ga–O 7.4 per nm² at 1.86–2.06 Å, N–La 4.9 per nm² at 2.40–3.14 Å", "structure": {"cell_A": [[5.35, 0.0, 0.0], [0.0, 7.558, 0.0], [0.0, 0.0, 50.4]], "symbols": "O O La La Al Al O O O O O O La La Al Al O O O O O O La La Al Al O O O O O O La La Al Al O O O O O O La La Al Al O O O O O O La La Al Al O O O O O O La La Al Al O O O O Ga N Ga N Ga N Ga N Ga N Ga N Ga N Ga N Ga N Ga N Ga N Ga N Ga N Ga N Ga N Ga N Ga N Ga N Ga N Ga N Ga N Ga N Ga N Ga N Ga N Ga N Ga N Ga N Ga N Ga N Ga N Ga N Ga N Ga N Ga N Ga N", "substrate_atoms": 70, "positions_from_the_learned_potential_A": [[1.68, 3.75, 6.61], [3.67, 7.53, 6.61], [2.67, 1.84, 7.56], [2.68, 5.62, 7.56], [5.14, 7.52, 7.7], [0.21, 3.74, 7.7], [0.04, 1.84, 7.58], [5.31, 5.63, 7.58], [3.91, 3.7, 8.71], [1.44, 7.48, 8.71], [4.16, 0.0, 9.21], [1.19, 3.78, 9.21], [5.34, 5.63, 10.31], [0.01, 1.85, 10.31], [2.68, 3.74, 10.29], [2.67, 7.52, 10.29], [2.75, 5.63, 10.29], [2.6, 1.85, 10.29], [1.22, 7.45, 11.51], [4.13, 3.67, 11.51], [1.47, 3.82, 11.77], [3.88, 0.04, 11.77], [2.67, 1.86, 12.97], [2.67, 5.64, 12.97], [5.35, 7.53, 12.97], [5.35, 3.75, 12.97], [0.15, 1.86, 12.97], [5.2, 5.64, 12.97], [3.94, 3.65, 14.23], [1.41, 7.43, 14.23], [4.09, 0.08, 14.38], [1.26, 3.86, 14.38], [5.35, 5.65, 15.64], [5.35, 1.87, 15.64], [2.67, 3.76, 15.64], [2.67, 7.54, 15.64], [2.83, 5.65, 15.64], [2.52, 1.87, 15.64], [1.26, 7.43, 16.9], [4.09, 3.65, 16.9], [1.41, 3.87, 17.05], [3.94, 0.09, 17.05], [2.67, 1.88, 18.31], [2.67, 5.65, 18.31], [5.35, 7.54, 18.31], [5.35, 3.76, 18.31], [0.15, 1.88, 18.31], [5.2, 5.65, 18.31], [3.91, 3.65, 19.53], [1.43, 7.51, 19.54], [4.11, 0.08, 19.77], [1.24, 3.8, 19.76], [0.01, 5.69, 20.94], [0.0, 1.87, 20.95], [2.7, 3.81, 20.97], [2.66, 7.5, 21.0], [2.75, 5.66, 20.84], [2.63, 1.87, 21.06], [1.19, 7.38, 22.17], [4.18, 3.91, 22.14], [1.46, 3.92, 22.51], [3.92, 7.42, 22.58], [2.62, 1.91, 23.55], [2.74, 5.63, 23.73], [0.05, 0.07, 23.79], [5.29, 3.71, 23.62], [0.04, 1.89, 23.35], [0.08, 5.61, 24.17], [3.77, 3.56, 24.64], [1.62, 0.19, 24.64], [3.6, 5.0, 43.55], [5.26, 5.72, 43.79], [0.77, 5.12, 42.16], [2.57, 5.73, 42.12], [3.44, 5.12, 40.49], [3.47, 3.21, 40.51], [0.76, 5.12, 38.89], [2.57, 5.73, 38.89], [3.43, 5.12, 37.28], [3.46, 3.21, 37.27], [2.54, 0.09, 35.66], [2.57, 5.73, 35.66], [3.43, 5.12, 34.04], [5.24, 5.73, 34.04], [0.76, 5.12, 32.42], [2.57, 5.73, 32.42], [3.43, 5.12, 30.82], [3.47, 3.21, 30.81], [0.76, 5.13, 29.2], [2.56, 5.73, 29.22], [3.42, 5.07, 27.62], [3.5, 3.17, 27.61], [0.75, 5.1, 26.06], [2.54, 5.71, 26.11], [0.04, 7.52, 43.55], [1.7, 0.68, 43.79], [2.55, 0.08, 42.16], [4.35, 0.7, 42.12], [5.22, 0.08, 40.49], [5.25, 5.73, 40.51], [2.54, 0.09, 38.89], [4.35, 0.7, 38.89], [5.22, 0.09, 37.28], [5.24, 5.73, 37.27], [4.32, 2.61, 35.66], [4.35, 0.7, 35.66], [5.22, 0.09, 34.04], [1.68, 0.7, 34.04], [2.54, 0.09, 32.42], [4.35, 0.7, 32.42], [5.21, 0.08, 30.8], [5.24, 5.73, 30.81], [2.53, 0.09, 29.23], [4.35, 0.68, 29.16], [5.2, 0.09, 27.5], [5.2, 5.75, 27.59], [2.59, 0.01, 26.2], [4.33, 0.65, 25.76], [1.82, 2.48, 43.55], [3.48, 3.2, 43.79], [4.33, 2.6, 42.16], [0.78, 3.21, 42.12], [1.66, 2.6, 40.49], [1.69, 0.69, 40.51], [4.32, 2.61, 38.89], [0.79, 3.21, 38.89], [1.65, 2.61, 37.28], [1.68, 0.7, 37.27], [0.76, 5.12, 35.66], [0.79, 3.21, 35.66], [1.65, 2.61, 34.04], [3.46, 3.21, 34.04], [4.32, 2.61, 32.42], [0.79, 3.21, 32.42], [1.65, 2.61, 30.79], [1.67, 0.71, 30.82], [4.35, 2.58, 29.22], [0.8, 3.23, 29.16], [1.68, 2.64, 27.5], [1.63, 0.74, 27.65], [4.47, 2.56, 26.08], [0.87, 3.23, 25.81]], "relaxed_positions_A": [[1.68, 3.75, 6.61], [3.67, 7.53, 6.61], [2.67, 1.84, 7.56], [2.68, 5.62, 7.56], [5.14, 7.52, 7.7], [0.21, 3.74, 7.7], [0.04, 1.84, 7.58], [5.31, 5.63, 7.58], [3.91, 3.7, 8.71], [1.44, 7.48, 8.71], [4.16, 0.0, 9.21], [1.19, 3.78, 9.21], [5.34, 5.63, 10.31], [0.01, 1.85, 10.31], [2.68, 3.74, 10.29], [2.67, 7.52, 10.29], [2.75, 5.63, 10.29], [2.6, 1.85, 10.29], [1.22, 7.45, 11.51], [4.13, 3.67, 11.51], [1.47, 3.82, 11.77], [3.88, 0.04, 11.77], [2.67, 1.86, 12.97], [2.67, 5.64, 12.97], [5.35, 7.53, 12.97], [5.35, 3.75, 12.97], [0.15, 1.86, 12.97], [5.2, 5.64, 12.97], [3.94, 3.65, 14.23], [1.41, 7.43, 14.23], [4.09, 0.08, 14.38], [1.26, 3.86, 14.38], [5.35, 5.65, 15.64], [5.35, 1.87, 15.64], [2.67, 3.76, 15.64], [2.67, 7.54, 15.64], [2.83, 5.65, 15.64], [2.52, 1.87, 15.64], [1.26, 7.43, 16.9], [4.09, 3.65, 16.9], [1.41, 3.87, 17.05], [3.94, 0.09, 17.05], [2.67, 1.88, 18.31], [2.67, 5.65, 18.31], [5.35, 7.54, 18.31], [5.35, 3.76, 18.31], [0.15, 1.88, 18.31], [5.2, 5.65, 18.31], [3.91, 3.65, 19.53], [1.44, 7.51, 19.54], [4.11, 0.09, 19.77], [1.24, 3.81, 19.76], [0.02, 5.69, 20.96], [0.01, 1.88, 20.95], [2.7, 3.81, 20.98], [2.66, 7.51, 21.01], [2.75, 5.66, 20.85], [2.63, 1.88, 21.07], [1.19, 7.38, 22.18], [4.18, 3.91, 22.14], [1.46, 3.92, 22.52], [3.92, 7.42, 22.59], [2.62, 1.9, 23.56], [2.75, 5.63, 23.73], [0.05, 0.08, 23.8], [5.28, 3.71, 23.62], [0.03, 1.89, 23.36], [0.08, 5.6, 24.18], [3.77, 3.56, 24.65], [1.61, 0.19, 24.66], [3.6, 5.0, 43.57], [5.26, 5.72, 43.82], [0.77, 5.11, 42.19], [2.56, 5.73, 42.14], [3.44, 5.12, 40.51], [3.47, 3.21, 40.54], [0.76, 5.12, 38.92], [2.57, 5.73, 38.92], [3.43, 5.12, 37.3], [3.46, 3.21, 37.3], [2.54, 0.08, 35.68], [2.57, 5.73, 35.68], [3.43, 5.12, 34.06], [5.24, 5.73, 34.06], [0.76, 5.12, 32.44], [2.57, 5.73, 32.44], [3.43, 5.12, 30.84], [3.47, 3.21, 30.83], [0.75, 5.13, 29.22], [2.56, 5.73, 29.24], [3.42, 5.07, 27.63], [3.51, 3.16, 27.63], [0.75, 5.1, 26.07], [2.53, 5.7, 26.12], [0.04, 7.52, 43.57], [1.69, 0.68, 43.82], [2.55, 0.08, 42.19], [4.35, 0.69, 42.14], [5.22, 0.08, 40.51], [5.25, 5.73, 40.54], [2.54, 0.08, 38.92], [4.35, 0.69, 38.92], [5.21, 0.08, 37.3], [5.24, 5.73, 37.3], [4.32, 2.6, 35.68], [4.35, 0.69, 35.68], [5.21, 0.08, 34.06], [1.68, 0.69, 34.06], [2.54, 0.08, 32.44], [4.35, 0.69, 32.44], [5.21, 0.08, 30.82], [5.24, 5.73, 30.83], [2.52, 0.09, 29.25], [4.34, 0.67, 29.18], [5.18, 0.09, 27.51], [5.2, 5.75, 27.6], [2.58, 0.0, 26.23], [4.33, 0.65, 25.76], [1.82, 2.48, 43.57], [3.48, 3.2, 43.82], [4.33, 2.59, 42.19], [0.78, 3.21, 42.14], [1.66, 2.6, 40.51], [1.68, 0.69, 40.54], [4.32, 2.6, 38.92], [0.78, 3.21, 38.92], [1.65, 2.6, 37.3], [1.68, 0.69, 37.3], [0.76, 5.12, 35.68], [0.78, 3.21, 35.68], [1.65, 2.6, 34.06], [3.46, 3.21, 34.06], [4.32, 2.6, 32.44], [0.78, 3.21, 32.44], [1.65, 2.62, 30.81], [1.66, 0.7, 30.84], [4.35, 2.58, 29.24], [0.8, 3.23, 29.18], [1.68, 2.64, 27.51], [1.63, 0.74, 27.66], [4.47, 2.55, 26.09], [0.88, 3.22, 25.82]], "largest_force_eV_per_A": 0.015}, "notes_on_the_results": {"warnings": ["LaAlO₃'s bare levels, and so the dipole, are those of its partly filled plane, and may be far from a real surface's. So may the line-up, where the crystals hardly bond."]}, "run_times": ["structure search with the learned potential PET-MAD and D3 (142 atoms): 567 s on 16 vCPUs (AMD EPYC).", "r²SCAN+rVV10 potentials and edges of a bulk crystal in our DFT code, 2 runs (2 to 10 atoms): 6 to 9 s each on 16 vCPUs (AMD EPYC, Intel Xeon).", "HSE06 band edges of a bulk crystal in our DFT code, 2 runs (2 to 10 atoms): 4 to 6 s each on 16 vCPUs (AMD EPYC).", "r²SCAN+rVV10 relaxation of a slab in our DFT code, 7 runs (70 to 142 atoms): 41 to 506 s each on 16 vCPUs (AMD EPYC, Intel Xeon).", "r²SCAN+rVV10 single point of a slab in our DFT code, 7 runs (70 to 142 atoms): 40 to 315 s each on 16 vCPUs (Intel Xeon)."]}